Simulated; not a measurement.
{"property": "local vibrational modes of a defect", "host": "rutile SnO₂", "formula": "SnO2", "defect": "In on a site of Sn paired with N on a site of O", "symbol": "In_Sn–N_O", "charge": "+4", "space_group_of_the_host": "P4_2/mnm", "series": ["Local modes of N on a site of O paired with another defect, in rutile SnO₂", "Local modes of In_Sn–N_O in rutile SnO₂, by charge", "Local modes of In_Sn–N_O(+4) across hosts"], "method": "Every value is calculated by DFT, and not measured, in the plane-wave PAW program VASP 6.6.1, and is in the meta-GGA r²SCAN unless it's under another method's name. The cell has 72 sites, on the lattice of r²SCAN in our DFT code, with one mean-value k-point, a cutoff of 500 eV and the PAW files In_d, N_GW_new, O_GW_new and Sn_d. Its charge has a uniform background, and its forces no correction for that. Each run began with a rough one in PBEsol, from neutral atoms, whose mismatch in charge can set off a BRMIX warning there. The form and spin that it starts from were the lowest at this charge in HSE06, in a search of many sites, shapes and spins in our DFT code, on an earlier build, in which this charge is stable for some Fermi levels. That leaves out states whose carrier spreads into the host's bands. Such a search misses a lower form in about 4% of cases. r²SCAN relaxed that start, and moved the light atom (N#1) by ±0.02 Å along three axes. The other force constants began as the perfect supercell's in r²SCAN, with guessed springs for new bonds. Those that a local mode needs were then calculated, by further moves along it, until at least 95% of it lay along calculated moves. That analysis is by our own code. To compare methods, the screened hybrid HSE06 and the GGAs PBEsol and RPBE were each set to relax the defect in that cell, and to move it there along the highest of those modes, up to three (only the highest of a degenerate set), allowing for a small change in their shape. All keep that one lattice. Each method's own would change its values. There is no dispersion term, spin–orbit coupling, temperature or zero-point expansion of the lattice.", "lab_check": "For modes of heavier atoms, r²SCAN passed a check against 45 measured lines in semiconductors, with none in an oxide. It found no mode for one. Its harmonic values of the rest were 2.0% off on average and 9% at worst, and its changes between defects in one host were 8% off, with the right sign in 269 of the 270 that were over 3%. HSE06 was about 2% off, and PBEsol and RPBE 3 to 4% too low. Over both H and heavier atoms, 45 isotope shifts were 4.6% off. Most of the measured lines were read in abstracts, reviews and tables, and no mode in a gap of the host's bands was among them.", "known_error": "In 95 defects in oxides, nitrides and other crystals with wide gaps, a cell of about twice this size changed local modes by 0.5% on average and 2.6% at most, but for one that relaxed otherwise. A 2×2×2 k-mesh changed those of about 120 defects by 0.2% on average and 3% at most. Harder PAW files at 950 eV changed 115 defects' modes by 0.5% on average and 7% at most. Moving every atom changed three defects' by at most 0.2%. A mode near a band's edge can count as local in one cell and not in another, and one can be missed if it's weakly localised, above all in a gap, or if it lies mostly on a displaced neighbour. Under 1,000 cm⁻¹ HSE06's values, which come from its forces, are now and then rough. ", "definitions": "A local mode here lies outside the perfect crystal's phonon bands (over 1% above their top, or in a gap and 2.5% clear of them), and has at least 30% of its kinetic energy on the light atoms and their neighbours. The defect's other atoms may have modes of their own, which are given apart, and only where they were calculated and lie over 2% above the bands. The point group is that of the atoms within about 3 Å of the defect, to 0.05 Å. Modes that it makes degenerate are given as one, at their mean, since the cell's shape and its k-points can split them, and can lower the point group too. Wavenumbers are harmonic unless they're called anharmonic, and are for each element's commonest isotope. Whether a mode shows in infrared absorption or Raman scattering isn't calculated. A light atom's force constants and own wavenumbers are with every other atom held, along its three principal axes, and aren't lines of a spectrum. Its quartiles are those of the wavenumbers among which its kinetic energy along that axis is shared once all atoms move. Inside the host's bands these are rough, since they rest mostly on the perfect crystal's force constants, and are no sharp lines. A small v is a vacancy.", "notes": ["The perfect host's force constants were calculated with the PAW file Sn_d_GW in place of Sn_d."], "structure_in_r²SCAN": {"shape": "One In lies between the sites, with 4 O at 1.96 to 2.14 Å. One N lies between the sites, with 2 O at 1.26 to 1.28 Å. A 3-fold site of O is empty, 3.10 Å from the In and 1.95 Å from the N. A 6-fold site of Sn is empty, 1.52 Å from the In and 1.32 Å from the N. The two empty sites are 2.07 Å apart. Those two atoms are 2.83 Å apart.", "point_group": "C1", "atoms_Å": {"N#1": "0.000 0.000 0.000", "O#2": "0.159 1.247 0.011", "O#3": "-0.162 -0.508 -1.160", "In#4": "-2.812 0.286 0.152", "O#5": "-2.660 -1.669 0.156"}, "largest_force_left_eV/Å": 0.007}, "electrons_in_r²SCAN": {"net_spin_μB": 0, "least_gap_within_one_spin_at_the_k_point_eV": 2.1, "energies_of_other_net_spins_above_it_unrelaxed_eV": {"2 μB": 2.0}}, "top_of_the_host's_phonon_bands_in_r²SCAN": "774 cm⁻¹, from the force constants of a perfect cell of 120 sites. Those lack the long-range field of the longest longitudinal optical waves, which may lie higher, or in a gap. Without that field a gap among the optical bands can also close, and a mode in it then isn't listed.", "local_modes": [{"r²SCAN_wavenumber_cm⁻¹": 1281, "degeneracy": 1, "lies": "65% above the host's phonon bands", "motion": "It mainly stretches O#2–N#1.", "shares_of_its_kinetic_energy": {"N#1": 0.52, "O#2": 0.37, "O#3": 0.11}, "moves_for_a_longest_of_1": {"N#1": "-0.08 -0.82 0.57", "O#2": "0.11 0.78 -0.11", "O#3": "-0.06 -0.06 -0.41"}, "changes_of_bonds_with_those_moves": {"N#1–O#2": 1.61, "N#1–O#3": 0.59}, "direction_of_N#1's_move": "55° from the c axis", "isotopes_in_r²SCAN": [{"change": "¹⁵N in place of ¹⁴N at N#1", "wavenumber_cm⁻¹": 1259, "shift_cm⁻¹": -22.0}, {"change": "¹⁸O in place of ¹⁶O at O#2", "wavenumber_cm⁻¹": 1255, "shift_cm⁻¹": -26.0}], "by_method_cm⁻¹": {"r²SCAN": 1281, "HSE06": 1383, "PBEsol": 1250, "RPBE": 1241}, "methods'_range_as_%_of_their_mean": 11.0}, {"r²SCAN_wavenumber_cm⁻¹": 1155, "degeneracy": 1, "lies": "49% above the host's phonon bands", "motion": "It mainly stretches O#3–N#1.", "shares_of_its_kinetic_energy": {"N#1": 0.65, "O#3": 0.28, "O#2": 0.06}, "moves_for_a_longest_of_1": {"N#1": "0.13 0.60 0.79", "O#2": "-0.03 -0.26 -0.07", "O#3": "-0.08 -0.18 -0.58"}, "changes_of_bonds_with_those_moves": {"N#1–O#2": -0.89, "N#1–O#3": 1.58}, "direction_of_N#1's_move": "38° from the c axis", "isotopes_in_r²SCAN": [{"change": "¹⁵N in place of ¹⁴N at N#1", "wavenumber_cm⁻¹": 1130, "shift_cm⁻¹": -25.2}, {"change": "¹⁸O in place of ¹⁶O at O#3", "wavenumber_cm⁻¹": 1136, "shift_cm⁻¹": -18.9}], "by_method_cm⁻¹": {"r²SCAN": 1155, "HSE06": 1281, "PBEsol": 1152, "RPBE": 1129}, "methods'_range_as_%_of_their_mean": 12.9}, {"r²SCAN_wavenumber_cm⁻¹": 815, "degeneracy": 1, "lies": "5% above the host's phonon bands, but so near them that the longest longitudinal optical waves, which the cell lacks, may reach it", "shares_of_its_kinetic_energy": {"O#2": 0.42, "O#3": 0.42, "N#1": 0.15}, "moves_for_a_longest_of_1": {"N#1": "-0.01 0.42 -0.48", "O#2": "0.15 0.57 0.81", "O#3": "-0.01 -0.96 -0.26"}, "changes_of_bonds_with_those_moves": {"N#1–O#2": 0.18, "N#1–O#3": 0.35}, "isotopes_in_r²SCAN": [{"change": "¹⁵N in place of ¹⁴N at N#1", "wavenumber_cm⁻¹": 811, "shift_cm⁻¹": -4.3}], "by_method_cm⁻¹": {"r²SCAN": 815, "HSE06": 840, "PBEsol": 793, "RPBE": 799}, "methods'_range_as_%_of_their_mean": 5.8}, {"r²SCAN_wavenumber_cm⁻¹": 413, "degeneracy": 1, "lies": "in the gap between the host's phonon bands, from 390 to 452 cm⁻¹, but so near them that the longest longitudinal optical waves, which the cell lacks, may reach it", "shares_of_its_kinetic_energy": {"O#3": 0.28, "N#1": 0.2, "O#5": 0.18, "O#2": 0.1}, "moves_for_a_longest_of_1": {"N#1": "0.84 -0.20 -0.26", "O#2": "-0.32 -0.03 0.52", "O#3": "-0.76 0.52 -0.40", "In#4": "-0.01 0.05 0.04", "O#5": "0.78 -0.07 0.16"}, "isotopes_in_r²SCAN": [{"change": "¹⁵N in place of ¹⁴N at N#1", "wavenumber_cm⁻¹": 410, "shift_cm⁻¹": -2.9}]}], "light_atoms_in_r²SCAN": [{"atom": "N#1", "neighbours_Å": {"O#2": 1.257, "O#3": 1.276}, "angle_between_them_°": 115, "principal_axes": [{"axis": "0.12 0.95 -0.30", "force_constant_eV/Å²": 50.2, "own_wavenumber_cm⁻¹": 987, "quartiles_cm⁻¹": [260, 1150, 1280]}, {"axis": "-0.09 -0.30 -0.95", "force_constant_eV/Å²": 45.4, "own_wavenumber_cm⁻¹": 939, "quartiles_cm⁻¹": [200, 1150, 1150]}, {"axis": "0.99 -0.14 -0.05", "force_constant_eV/Å²": 5.81, "own_wavenumber_cm⁻¹": 336, "quartiles_cm⁻¹": [240, 340, 410]}]}], "bonds_by_method_Å": {"mean from N#1 to O#2 and O#3": {"r²SCAN": 1.267, "HSE06": 1.25, "PBEsol": 1.271, "RPBE": 1.277}}, "host_crystal": {"primitive_cell_Å": ["0.0000 0.0000 3.2007", "4.7596 0.0000 0.0000", "0.0000 4.7596 0.0000"], "supercell_matrices": {"72 sites": [[-3, 0, 0], [1, -2, 0], [0, 1, 2]]}}, "run_times": ["r²SCAN relaxation, force constants and local modes, in VASP, in the small cell (72 atoms): 3,305 s on 16 vCPUs (Intel Xeon).", "HSE06 relaxation and displacements, in VASP, in the small cell (72 atoms): 3,146 s on 32 vCPUs (AMD EPYC).", "PBEsol relaxation and displacements, in VASP, in the small cell (72 atoms): 865 s on 16 vCPUs (AMD EPYC).", "RPBE relaxation and displacements, in VASP, in the small cell (72 atoms): 930 s on 16 vCPUs (AMD EPYC).", "r²SCAN single point at another spin, in VASP, in the small cell (72 atoms): 218 s on 16 vCPUs (AMD EPYC)."]}